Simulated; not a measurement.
{"material": "Cm InGa₃N₄(010) [wurtzite (11-20)] on P6₃mc GaN(11-20)", "family": "junctions of semiconductors and insulators", "design": {"substrate": "GaN", "film": "InGa3N4", "fit": 1}, "method": "One abrupt interface between two stoichiometric slabs in vacuum, at 0 K, with the film strained to the substrate. Indices are on the axes of each space group's standard setting. Each crystal was relaxed beforehand in r²SCAN+rVV10 in VASP. The learned potential PET-MAD ranked its faces and endings, and with D3 chose the arrangement, and but for magnetic metals and some other magnets set the film's thinning and inner displacements and each slab's far face, which DFT holds as they are. r²SCAN+rVV10 in our DFT code (PAW, 480 eV, dipole correction) relaxed up to 6 Å on each side of the interface, and the same atoms of each slab alone, for up to three pairs of endings. The values are those of the pair with the highest work of separation less the cost of its two cuts, which is the potential's less what the bare slabs gain in DFT. Band edges are those of the unstrained bulk crystals in HSE06, plus any spin–orbit shift from r²SCAN in VASP, lined up by the atoms' potentials in each slab's middle, and followed to the interface along any field there.", "check_against_measurements": {"summary": "The valence offsets were compared with published measurements on 103 pairs, whatever face was measured, and the conduction offsets on 40, many of them derived from measured gaps. They were 0.91 and 0.93 eV off (root mean square). Half of the valence offsets were within 0.38 eV, but 19 missed by over 1 eV, and the worst by 3.9 eV. Sorted afterwards, those with a face that is said to be made neutral by a partly filled plane, or with a warning of a field, did no better than predicting no change, and those with a gap of over 6 eV were about 1.2 eV off. The work and the dipole are unchecked. About a fifth of the library was added after this comparison: most of its magnets, ordered alloys and semimetals, every crystal of over 24 atoms, and those with Pr, Nd or a noble gas.", "properties": {"valence offset": {"bar": "missed, with a mean error in a change of 0.92 eV, against a bar of 0.35 and 1.76 for predicting no change", "least_change_taken_as_resolved": "0.95 eV"}, "conduction offset": {"bar": "missed, with a mean error in a change of 0.70 eV, against a bar of 0.35 and 1.42 for predicting no change", "least_change_taken_as_resolved": "0.95 eV"}}}, "known_limit": "Our DFT code often warns that a k-mesh, which is shifted off Γ, lacks the crystal's symmetry. For 107 bulk crystals with that warning, the HSE06 gaps were within 0.1 eV of VASP's. Its effect on the slabs is untested.", "warnings": ["InGa₃N₄ is a small ordered cell, which stands for a crystal whose mixed atoms are usually disordered. Its gap and band edges may differ from a random one's by a few tenths of an eV.", "Nothing tests how far the two crystals would react in time, or whether this interface could be grown. Other faces, endings or oxygen contents can give very different values."], "substrate": {"formula": "GaN", "space_group": "P6_3mc", "lattice_lengths_A": [3.182, 3.182, 5.183], "face": "(11-20)", "cells_in_the_ending": 1, "outer_planes_before_relaxing": "Ga₂N₂, Ga₂N₂ at 1.6 Å", "on_the_relaxed_bare_face": "each element's outermost atom lies at a depth of 0.0 Å for N and 0.2 Å for Ga", "hse06_gap_eV": 3.2, "r2scan_rvv10_gap_without_spin_orbit_coupling_eV": 2.32, "spin_orbit_coupling_included": true, "bare_ionisation_energy_eV": 6.62, "bare_electron_affinity_eV": 3.43}, "film": {"formula": "InGa3N4", "space_group": "Cm", "lattice_lengths_A": [12.058, 3.263, 5.677], "face": "(010)", "cells_in_the_ending": 1, "outer_planes_before_relaxing": "InGa₃N₄, InGa₃N₄ at 1.6 Å", "on_the_relaxed_bare_face": "each element's outermost atom lies at a depth of 0.0 Å for N, 0.1 Å for In and 0.4 Å for Ga", "note": "The lattice lengths are the unstrained crystal's, and the bare levels the strained film's.", "hse06_gap_eV": 2.19, "r2scan_rvv10_gap_without_spin_orbit_coupling_eV": 1.36, "spin_orbit_coupling_included": true, "bare_ionisation_energy_eV": 6.08, "bare_electron_affinity_eV": 3.9}, "fit": "1 cell of InGa₃N₄(010) on 2 of GaN(11-20), with [001] along [1-100], in 57.1 Å² and 208 atoms; the film is strained by −2.6% and −3.1% in the plane and +2.4% along its normal", "values": {"valence_offset_eV": 0.27, "conduction_offset_eV": -0.75, "work_of_separation_J_per_m2": 4.22, "shortest_distance_across_A": 1.91, "interface_dipole_eV": -0.28, "alignment": "straddling (type I), with the lower conduction edge in InGa₃N₄ and the higher valence edge in InGa₃N₄"}, "standard_errors": {}, "definitions": {"valence_offset_eV": "The film's valence edge less the substrate's.", "conduction_offset_eV": "The film's conduction edge less the substrate's.", "work_of_separation_J_per_m2": "The energy to part the interface into two relaxed slabs, with the film still strained.", "shortest_distance_across_A": "The shortest distance between an atom of the substrate and one of the film.", "interface_dipole_eV": "How far joining raises the film's levels against the substrate's, from where a common vacuum level puts them."}, "search": ["the learned potential PET-MAD, with D3's dispersion, relaxed 32 placings, and has a work of separation of 4.13 J/m² for this one", "GaN ends, before relaxing and in one cell of its face, in Ga₂N₂, Ga₂N₂ at 1.6 Å", "InGa₃N₄ ends, before relaxing and in one cell of its face, in InGa₃N₄, InGa₃N₄ at 1.6 Å", "InGa₃N₄'s indices are on its ordered cell's axes, and its (010) is the (11-20) face of its parent wurtzite"], "other_endings": [], "bonding": "shortest distance across 1.91 Å (N–Ga, the film's atom first); contacts within 1.17 times their covalent radii and 0.7 Å of both atoms' shortest: N–Ga 7.0 per nm² at 1.91–1.97 Å, Ga–N 5.3 per nm² at 1.95 Å, In–N 1.8 per nm² at 2.09 Å", "structure": {"cell_A": [[0.0, 5.512, 0.0], [-10.366, 0.0, 0.0], [0.0, 0.0, 56.0]], "symbols": "Ga Ga N N Ga Ga N N Ga Ga N N Ga Ga N N Ga Ga N N Ga Ga N N Ga Ga N N Ga Ga N N Ga Ga N N Ga Ga N N Ga Ga N N Ga Ga N N Ga Ga N N Ga Ga N N Ga Ga N N Ga Ga N N Ga Ga N N Ga Ga N N Ga Ga N N Ga Ga N N Ga Ga N N Ga Ga N N Ga Ga N N Ga Ga N N In Ga Ga Ga N N N N In Ga Ga Ga N N N N In Ga Ga Ga N N N N In Ga Ga Ga N N N N In Ga Ga Ga N N N N In Ga Ga Ga N N N N In Ga Ga Ga N N N N In Ga Ga Ga N N N N In Ga Ga Ga N N N N In Ga Ga Ga N N N N In Ga Ga Ga N N N N In Ga Ga Ga N N N N In Ga Ga Ga N N N N In Ga Ga Ga N N N N", "substrate_atoms": 96, "positions_from_the_learned_potential_A": [[-0.13, 0.73, 7.73], [-2.72, 4.78, 7.73], [-1.93, 0.93, 7.5], [-4.52, 4.57, 7.5], [-0.0, 3.65, 9.05], [-2.59, 1.86, 9.05], [-1.95, 3.68, 9.09], [-4.54, 1.84, 9.09], [-0.01, 0.91, 10.71], [-2.6, 4.6, 10.71], [-1.96, 0.93, 10.68], [-4.55, 4.58, 10.68], [-0.0, 3.67, 12.27], [-2.59, 1.84, 12.27], [-1.95, 3.67, 12.27], [-4.54, 1.84, 12.27], [-0.0, 0.92, 13.87], [-2.59, 4.59, 13.87], [-1.95, 0.92, 13.87], [-4.54, 4.59, 13.87], [-0.0, 3.67, 15.46], [-2.59, 1.84, 15.46], [-1.95, 3.67, 15.46], [-4.54, 1.84, 15.46], [-0.0, 0.92, 17.05], [-2.59, 4.59, 17.05], [-1.95, 0.92, 17.05], [-4.54, 4.59, 17.05], [-0.0, 3.67, 18.64], [-2.59, 1.84, 18.64], [-1.95, 3.67, 18.64], [-4.54, 1.84, 18.64], [-0.0, 0.92, 20.21], [-2.59, 4.59, 20.23], [-1.96, 0.92, 20.23], [-4.54, 4.6, 20.22], [-10.36, 3.68, 21.8], [-2.59, 1.84, 21.82], [-1.95, 3.67, 21.82], [-4.54, 1.84, 21.81], [-0.0, 0.93, 23.34], [-2.59, 4.59, 23.41], [-1.96, 0.92, 23.42], [-4.54, 4.6, 23.37], [-10.36, 3.67, 24.96], [-2.64, 1.85, 25.01], [-1.95, 3.67, 25.01], [-4.58, 1.85, 24.99], [-5.31, 0.73, 7.73], [-7.9, 4.78, 7.73], [-7.12, 0.93, 7.5], [-9.71, 4.57, 7.5], [-5.18, 3.65, 9.05], [-7.77, 1.86, 9.05], [-7.13, 3.68, 9.09], [-9.72, 1.84, 9.09], [-5.19, 0.91, 10.71], [-7.78, 4.6, 10.71], [-7.14, 0.93, 10.68], [-9.73, 4.58, 10.68], [-5.18, 3.67, 12.27], [-7.77, 1.84, 12.27], [-7.14, 3.67, 12.27], [-9.73, 1.84, 12.27], [-5.18, 0.92, 13.87], [-7.77, 4.59, 13.87], [-7.14, 0.92, 13.87], [-9.73, 4.59, 13.87], [-5.18, 3.67, 15.46], [-7.77, 1.84, 15.46], [-7.14, 3.67, 15.46], [-9.73, 1.84, 15.46], [-5.18, 0.92, 17.05], [-7.77, 4.59, 17.05], [-7.14, 0.92, 17.05], [-9.73, 4.59, 17.05], [-5.18, 3.67, 18.64], [-7.77, 1.84, 18.64], [-7.14, 3.67, 18.64], [-9.73, 1.84, 18.64], [-5.18, 0.92, 20.22], [-7.77, 4.6, 20.23], [-7.13, 0.92, 20.23], [-9.73, 4.6, 20.22], [-5.18, 3.68, 21.8], [-7.77, 1.84, 21.81], [-7.14, 3.67, 21.82], [-9.72, 1.85, 21.77], [-5.18, 0.92, 23.39], [-7.78, 4.6, 23.41], [-7.12, 0.92, 23.4], [-9.73, 4.61, 23.39], [-5.19, 3.69, 24.94], [-7.74, 1.84, 24.99], [-7.13, 3.69, 25.02], [-9.66, 1.89, 24.83], [-5.26, 3.63, 48.35], [-7.9, 2.03, 48.01], [-0.1, 3.44, 48.05], [-2.75, 1.98, 47.95], [-7.29, 3.77, 48.25], [-9.67, 1.82, 48.5], [-1.93, 3.64, 48.14], [-4.53, 1.68, 48.33], [-10.36, 0.88, 46.74], [-2.57, 4.58, 46.58], [-5.19, 0.93, 46.66], [-7.8, 4.6, 46.6], [-2.08, 0.92, 46.53], [-4.48, 4.67, 46.7], [-7.16, 0.94, 46.59], [-9.73, 4.42, 46.59], [-5.18, 3.71, 44.97], [-7.76, 1.83, 44.9], [-0.02, 3.63, 44.92], [-2.66, 1.82, 44.89], [-7.29, 3.71, 44.92], [-9.66, 1.87, 44.99], [-1.98, 3.66, 44.91], [-4.59, 1.69, 44.95], [-0.02, 0.94, 43.27], [-2.56, 4.56, 43.27], [-5.19, 0.9, 43.27], [-7.85, 4.56, 43.27], [-2.12, 0.94, 43.27], [-4.46, 4.66, 43.27], [-7.16, 0.9, 43.27], [-9.77, 4.45, 43.27], [-5.2, 3.69, 41.6], [-7.74, 1.81, 41.6], [-0.01, 3.66, 41.6], [-2.66, 1.8, 41.6], [-7.3, 3.7, 41.6], [-9.64, 1.91, 41.6], [-1.97, 3.66, 41.6], [-4.59, 1.69, 41.6], [-0.02, 0.94, 39.93], [-2.56, 4.56, 39.93], [-5.19, 0.9, 39.93], [-7.85, 4.56, 39.93], [-2.12, 0.94, 39.93], [-4.46, 4.66, 39.93], [-7.16, 0.9, 39.93], [-9.77, 4.45, 39.93], [-5.2, 3.69, 38.26], [-7.74, 1.81, 38.26], [-0.01, 3.66, 38.26], [-2.66, 1.8, 38.26], [-7.3, 3.7, 38.26], [-9.64, 1.91, 38.26], [-1.97, 3.66, 38.26], [-4.59, 1.69, 38.26], [-0.02, 0.94, 36.59], [-2.56, 4.56, 36.59], [-5.19, 0.9, 36.59], [-7.85, 4.56, 36.59], [-2.12, 0.94, 36.59], [-4.46, 4.66, 36.59], [-7.16, 0.9, 36.59], [-9.77, 4.45, 36.59], [-5.2, 3.69, 34.92], [-7.74, 1.81, 34.92], [-0.01, 3.66, 34.92], [-2.66, 1.8, 34.92], [-7.3, 3.7, 34.92], [-9.64, 1.91, 34.92], [-1.97, 3.66, 34.92], [-4.59, 1.69, 34.92], [-0.02, 0.94, 33.25], [-2.56, 4.56, 33.25], [-5.19, 0.9, 33.25], [-7.85, 4.56, 33.25], [-2.12, 0.94, 33.25], [-4.46, 4.66, 33.25], [-7.16, 0.9, 33.25], [-9.77, 4.45, 33.25], [-5.2, 3.69, 31.58], [-7.74, 1.81, 31.58], [-0.01, 3.66, 31.58], [-2.66, 1.8, 31.58], [-7.3, 3.7, 31.58], [-9.64, 1.91, 31.58], [-1.97, 3.66, 31.58], [-4.59, 1.69, 31.58], [-0.01, 0.93, 29.91], [-2.57, 4.57, 29.93], [-5.2, 0.89, 29.92], [-7.84, 4.57, 29.93], [-2.11, 0.94, 29.93], [-4.47, 4.65, 29.89], [-7.16, 0.9, 29.93], [-9.77, 4.44, 29.92], [-5.18, 3.69, 28.2], [-7.75, 1.82, 28.28], [-0.01, 3.65, 28.26], [-2.65, 1.81, 28.28], [-7.28, 3.7, 28.29], [-9.65, 1.9, 28.23], [-1.99, 3.67, 28.27], [-4.58, 1.68, 28.25], [-0.0, 0.93, 26.55], [-2.59, 4.58, 26.62], [-5.19, 0.91, 26.58], [-7.8, 4.57, 26.63], [-2.11, 0.93, 26.64], [-4.51, 4.63, 26.45], [-7.16, 0.92, 26.63], [-9.72, 4.44, 26.61]], "relaxed_positions_A": [[-0.13, 0.73, 7.73], [-2.72, 4.78, 7.73], [-1.93, 0.93, 7.5], [-4.52, 4.57, 7.5], [-0.0, 3.65, 9.05], [-2.59, 1.86, 9.05], [-1.95, 3.68, 9.09], [-4.54, 1.84, 9.09], [-0.01, 0.91, 10.71], [-2.6, 4.6, 10.71], [-1.96, 0.93, 10.68], [-4.55, 4.58, 10.68], [-0.0, 3.67, 12.27], [-2.59, 1.84, 12.27], [-1.95, 3.67, 12.27], [-4.54, 1.84, 12.27], [-0.0, 0.92, 13.87], [-2.59, 4.59, 13.87], [-1.95, 0.92, 13.87], [-4.54, 4.59, 13.87], [-0.0, 3.67, 15.46], [-2.59, 1.84, 15.46], [-1.95, 3.67, 15.46], [-4.54, 1.84, 15.46], [-0.0, 0.92, 17.05], [-2.59, 4.59, 17.05], [-1.95, 0.92, 17.05], [-4.54, 4.59, 17.05], [-0.0, 3.67, 18.64], [-2.59, 1.84, 18.64], [-1.95, 3.67, 18.64], [-4.54, 1.84, 18.64], [-0.0, 0.92, 20.21], [-2.59, 4.59, 20.23], [-1.96, 0.92, 20.23], [-4.54, 4.6, 20.22], [-10.36, 3.68, 21.8], [-2.59, 1.84, 21.82], [-1.95, 3.67, 21.82], [-4.54, 1.84, 21.81], [-0.0, 0.93, 23.34], [-2.59, 4.59, 23.41], [-1.96, 0.92, 23.42], [-4.54, 4.6, 23.37], [-10.36, 3.67, 24.96], [-2.64, 1.85, 25.01], [-1.95, 3.67, 25.01], [-4.58, 1.85, 24.99], [-5.31, 0.73, 7.73], [-7.9, 4.78, 7.73], [-7.12, 0.93, 7.5], [-9.71, 4.57, 7.5], [-5.18, 3.65, 9.05], [-7.77, 1.86, 9.05], [-7.13, 3.68, 9.09], [-9.72, 1.84, 9.09], [-5.19, 0.91, 10.71], [-7.78, 4.6, 10.71], [-7.14, 0.93, 10.68], [-9.73, 4.58, 10.68], [-5.18, 3.67, 12.27], [-7.77, 1.84, 12.27], [-7.14, 3.67, 12.27], [-9.73, 1.84, 12.27], [-5.18, 0.92, 13.87], [-7.77, 4.59, 13.87], [-7.14, 0.92, 13.87], [-9.73, 4.59, 13.87], [-5.18, 3.67, 15.46], [-7.77, 1.84, 15.46], [-7.14, 3.67, 15.46], [-9.73, 1.84, 15.46], [-5.18, 0.92, 17.05], [-7.77, 4.59, 17.05], [-7.14, 0.92, 17.05], [-9.73, 4.59, 17.05], [-5.18, 3.67, 18.64], [-7.77, 1.84, 18.64], [-7.14, 3.67, 18.64], [-9.73, 1.84, 18.64], [-5.18, 0.92, 20.22], [-7.77, 4.6, 20.23], [-7.13, 0.92, 20.23], [-9.73, 4.6, 20.22], [-5.18, 3.68, 21.8], [-7.77, 1.84, 21.81], [-7.14, 3.67, 21.82], [-9.72, 1.85, 21.77], [-5.18, 0.92, 23.39], [-7.78, 4.6, 23.41], [-7.12, 0.92, 23.4], [-9.73, 4.61, 23.39], [-5.19, 3.69, 24.94], [-7.74, 1.84, 24.99], [-7.13, 3.69, 25.02], [-9.66, 1.89, 24.83], [-5.26, 3.63, 48.35], [-7.9, 2.03, 48.01], [-0.1, 3.44, 48.05], [-2.75, 1.98, 47.95], [-7.29, 3.77, 48.25], [-9.67, 1.82, 48.5], [-1.93, 3.64, 48.14], [-4.53, 1.68, 48.33], [-10.36, 0.88, 46.74], [-2.57, 4.58, 46.58], [-5.19, 0.93, 46.66], [-7.8, 4.6, 46.6], [-2.08, 0.92, 46.53], [-4.48, 4.67, 46.7], [-7.16, 0.94, 46.59], [-9.73, 4.42, 46.59], [-5.18, 3.71, 44.97], [-7.76, 1.83, 44.9], [-0.02, 3.63, 44.92], [-2.66, 1.82, 44.89], [-7.29, 3.71, 44.92], [-9.66, 1.87, 44.99], [-1.98, 3.66, 44.91], [-4.59, 1.69, 44.95], [-0.02, 0.94, 43.27], [-2.56, 4.56, 43.27], [-5.19, 0.9, 43.27], [-7.85, 4.56, 43.27], [-2.12, 0.94, 43.27], [-4.46, 4.66, 43.27], [-7.16, 0.9, 43.27], [-9.77, 4.45, 43.27], [-5.2, 3.69, 41.6], [-7.74, 1.81, 41.6], [-0.01, 3.66, 41.6], [-2.66, 1.8, 41.6], [-7.3, 3.7, 41.6], [-9.64, 1.91, 41.6], [-1.97, 3.66, 41.6], [-4.59, 1.69, 41.6], [-0.02, 0.94, 39.93], [-2.56, 4.56, 39.93], [-5.19, 0.9, 39.93], [-7.85, 4.56, 39.93], [-2.12, 0.94, 39.93], [-4.46, 4.66, 39.93], [-7.16, 0.9, 39.93], [-9.77, 4.45, 39.93], [-5.2, 3.69, 38.26], [-7.74, 1.81, 38.26], [-0.01, 3.66, 38.26], [-2.66, 1.8, 38.26], [-7.3, 3.7, 38.26], [-9.64, 1.91, 38.26], [-1.97, 3.66, 38.26], [-4.59, 1.69, 38.26], [-0.02, 0.94, 36.59], [-2.56, 4.56, 36.59], [-5.19, 0.9, 36.59], [-7.85, 4.56, 36.59], [-2.12, 0.94, 36.59], [-4.46, 4.66, 36.59], [-7.16, 0.9, 36.59], [-9.77, 4.45, 36.59], [-5.2, 3.69, 34.92], [-7.74, 1.81, 34.92], [-0.01, 3.66, 34.92], [-2.66, 1.8, 34.92], [-7.3, 3.7, 34.92], [-9.64, 1.91, 34.92], [-1.97, 3.66, 34.92], [-4.59, 1.69, 34.92], [-0.02, 0.94, 33.25], [-2.56, 4.56, 33.25], [-5.19, 0.9, 33.25], [-7.85, 4.56, 33.25], [-2.12, 0.94, 33.25], [-4.46, 4.66, 33.25], [-7.16, 0.9, 33.25], [-9.77, 4.45, 33.25], [-5.2, 3.69, 31.58], [-7.74, 1.81, 31.58], [-0.01, 3.66, 31.58], [-2.66, 1.8, 31.58], [-7.3, 3.7, 31.58], [-9.64, 1.91, 31.58], [-1.97, 3.66, 31.58], [-4.59, 1.69, 31.58], [-0.01, 0.93, 29.91], [-2.57, 4.57, 29.93], [-5.2, 0.89, 29.92], [-7.84, 4.57, 29.93], [-2.11, 0.94, 29.93], [-4.47, 4.65, 29.89], [-7.16, 0.9, 29.93], [-9.77, 4.44, 29.92], [-5.18, 3.69, 28.2], [-7.75, 1.82, 28.28], [-0.01, 3.65, 28.26], [-2.65, 1.81, 28.28], [-7.28, 3.7, 28.29], [-9.65, 1.9, 28.23], [-1.99, 3.67, 28.27], [-4.58, 1.68, 28.25], [-0.0, 0.93, 26.55], [-2.59, 4.58, 26.62], [-5.19, 0.91, 26.58], [-7.8, 4.57, 26.63], [-2.11, 0.93, 26.64], [-4.51, 4.63, 26.45], [-7.16, 0.92, 26.63], [-9.72, 4.44, 26.61]], "largest_force_eV_per_A": 0.07}, "run_times": ["structure search with the learned potential PET-MAD and D3 (208 atoms): 524 s on 16 vCPUs (AMD EPYC).", "r²SCAN+rVV10 potentials and edges of a bulk crystal in our DFT code, 2 runs (4 to 8 atoms): 6 to 13 s each on 16 vCPUs (AMD EPYC, Intel Xeon).", "HSE06 band edges of a bulk crystal in our DFT code, 2 runs (4 to 8 atoms): 9 s each on 16 vCPUs (Intel Xeon).", "r²SCAN+rVV10 relaxation of a slab in our DFT code, 3 runs (96 to 208 atoms): 67 to 560 s each on 16 vCPUs (AMD EPYC, Intel Xeon).", "r²SCAN+rVV10 single point of a slab in our DFT code, 3 runs (96 to 208 atoms): 30 to 151 s each on 16 vCPUs (AMD EPYC)."]}